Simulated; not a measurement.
{"series": "Interstitials at the triple Shockley stacking fault (5,3) on (0 0 0 1) in 4H-SiC", "what_changes": "the guest", "about": "These values are gathered from the members' own records, and the series may have further members that aren't given here. A pair of members is compared in the methods that have both. The methods disagree on it if two put it in opposite orders, each by more than any stated margin, and it's otherwise too close to tell if one is within that margin. Signs are counted likewise. A percentage is null where the mean size is within the margin. Agreement between methods doesn't show that they're right.", "quantities": [{"quantity": "the segregation energy on the lowest site found near the fault's middle, in eV", "methods_and_checks": [{"for": ["interstitial H, at a charge of +1", "interstitial Li, at a charge of +1", "interstitial Na, at a charge of +1", "interstitial Cu, at a charge of +1"], "about": "Each energy is against a site far from the fault, and is negative where the fault binds the guest. The fault is polar: in r²SCAN an electron's potential energy steps by −0.251 eV across it, as the height rises towards the cation face. So a positive guest lies 0.251 eV higher anywhere above the fault, until free carriers screen the step. Its energies are shifted to count from the crystal on the other side, with the repeated cell's own field taken out. Every method takes r²SCAN's step, so they agree more than they otherwise would. r²SCAN relaxed a member in VASP 6.6.1, with plane waves and PAW, and any other functional is a single point on that structure, scaled to its own volume but for HSE06, which had one k-point and adds r²SCAN's change from that to its mesh. No segregation energy has been checked against a measurement. Any checks and tests that are quoted were made in another program, our DFT code, on like cells. On 33 cases in semiconductors, the two programs' segregation energies differed on average by 0.005 eV (2%) in r²SCAN and 0.004 (2%) in HSE06, and at most by 0.04 of 1.5 eV."}, {"for": ["interstitial He, neutral"], "about": "Each energy is against a site far from the fault, and is negative where the fault binds the guest. r²SCAN relaxed a member in VASP 6.6.1, with plane waves and PAW, and any other functional is a single point on that structure, scaled to its own volume but for HSE06, which had one k-point and adds r²SCAN's change from that to its mesh. No segregation energy has been checked against a measurement. Any checks and tests that are quoted were made in another program, our DFT code, on like cells. On 33 cases in semiconductors, the two programs' segregation energies differed on average by 0.005 eV (2%) in r²SCAN and 0.004 (2%) in HSE06, and at most by 0.04 of 1.5 eV."}], "members": [{"member": "interstitial H, at a charge of +1", "note": "A relaxation ended before it had converged. The lowest is the outermost on the polar step's low side, so its energy is probably a part of that step, and would fall towards zero farther out.", "r2SCAN": 0.074, "HSE06": 0.075, "PBEsol": 0.067}, {"member": "interstitial He, neutral", "r2SCAN": -0.004, "HSE06": -0.003, "PBEsol": -0.005}, {"member": "interstitial Li, at a charge of +1", "note": "The lowest is the outermost on the polar step's low side, so its energy is probably a part of that step, and would fall towards zero farther out.", "r2SCAN": 0.066, "HSE06": 0.063, "PBEsol": 0.064}, {"member": "interstitial Na, at a charge of +1", "r2SCAN": 0.19, "HSE06": 0.193, "PBEsol": 0.189}, {"member": "interstitial Cu, at a charge of +1", "note": "The lowest is the outermost on the polar step's low side, so its energy is probably a part of that step, and would fall towards zero farther out.", "r2SCAN": 0.047, "HSE06": 0.049, "PBEsol": 0.042}], "agreement": {"margin": 0.01, "all methods": {"on_each_member's_sign": {"agree": 4, "disagree": 0, "too_close_to_tell": 1}, "on_each_pair's_order": {"agree": 9, "disagree": 0, "too_close_to_tell": 1}}, "HSE06 against r2SCAN": {"on_each_member's_sign": {"agree": 4, "disagree": 0, "too_close_to_tell": 1}, "on_each_pair's_order": {"agree": 9, "disagree": 0, "too_close_to_tell": 1}, "mean_difference": 0.0008, "mean_absolute_difference_as_percent_of_the_mean_size": 2.6, "mean_absolute_difference_in_changes_between_members_as_percent_of_their_mean_size": 3.1}, "PBEsol against r2SCAN": {"on_each_member's_sign": {"agree": 4, "disagree": 0, "too_close_to_tell": 1}, "on_each_pair's_order": {"agree": 9, "disagree": 0, "too_close_to_tell": 1}, "mean_difference": -0.0032, "mean_absolute_difference_as_percent_of_the_mean_size": 4.2, "mean_absolute_difference_in_changes_between_members_as_percent_of_their_mean_size": 3.9}}}]}